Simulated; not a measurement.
{"series": "Wet etching by H₂O₂ with F⁻, as an oxidant, with 3 further water molecules: Si–GeH₃, with H or OH on the centre", "what_changes": "the number of OH groups on the centre", "about": "These values are gathered from the members' own records, and the series may have further members that aren't given here. A pair of members is compared in the methods that have both. The methods disagree on it if two put it in opposite orders, each by more than any stated margin, and it's otherwise too close to tell if one is within that margin. Signs are counted likewise. A percentage is null where the mean size is within the margin. Agreement between methods doesn't show that they're right.", "quantities": [{"quantity": "the free-energy barrier at 25 °C, in kJ/mol, as the largest rise from the separate reactants, their complex or an intermediate", "methods_and_checks": ["Each cluster is a free molecule, whose name gives the bond that breaks after a dash, or as atoms 1 and 2 of its SMILES, and one step's rate isn't a film's etch rate. The functionals' values are def2-TZVPD single points by PySCF 2.15.1, in SMD water unless another continuum is named, on B3LYP-D4's structures, which a learned potential proposed, and with B3LYP-D4's vibrations. Any CCSD(T) is Psi4 1.11's DLPNO, with MP2's correction to the basis limit and ωB97M-V's solvation. The separate reactants are the cluster alone, and the etchant with its waters, each at 1 mol/L but for water, which is pure. Every method's barrier is along the path whose top is the lowest found by ωB97M-V, though it may start from a minimum beside that path, and every method's highest free energy is on that same path, which needn't be the lowest by the other methods. These calculations missed their check against measurements. ωB97M-V's barriers are 13 kJ/mol (17%) off on average for molecules in water, and order 49 of 53 clearly different pairs rightly, but its differences are about as far off as the measured ones are large. Against films' etch rates it's 27 kJ/mol (30%) off for Si, Ge and their compounds, and 44 (54%) too low for metals' oxides. It orders only 24 of 35 clear pairs of films rightly, and wrongly makes nitride faster than silica in dilute HF, and Ge slower than Si in H₂O₂.", "In our oxidations by peroxides, ωB97M-V is on average 14 kJ/mol (about 12% of the barrier) above CCSD(T) at 100 highest saddles whose O–O is over 1.7 Å, by up to 49, but on average level with it at 292 shorter ones. So a barrier with a long O–O is probably too high, and its choice between two mechanisms with unlike O–O lengths is unreliable.", "The products' complex is the lowest oxidised form that was found, which may lie further steps beyond the last saddle.", "The etchant's parts start together, and the cost of bringing them together from a dilute bath is left out."], "members": [{"member": "SiH₃–GeH₃", "note": "Oxidation in several steps. Its zero leaves out the coming together of F⁻ and H₂O₂ from a dilute bath, whose free energy is −6 kJ/mol by ωB97M-V at 1 mol/L, from three waters round each.", "ωB97M-V": 119.9, "PBE0-D3(BJ)": 105.8, "r²SCAN-D4": 76.8, "LC-ωPBE-D3(BJ)": 146.2, "ωB97M-V in C-PCM": 105.5}, {"member": "SiH₂(OH)–GeH₃", "note": "Oxidation in several steps. Its zero leaves out the coming together of F⁻ and H₂O₂ from a dilute bath, whose free energy is −6 kJ/mol by ωB97M-V at 1 mol/L, from three waters round each.", "ωB97M-V": 85.0, "PBE0-D3(BJ)": 66.9, "LC-ωPBE-D3(BJ)": 111.5, "ωB97M-V in C-PCM": 69.9}, {"member": "SiH(OH)₂–GeH₃", "note": "Oxidation in several steps. Its zero leaves out the coming together of F⁻ and H₂O₂ from a dilute bath, whose free energy is −6 kJ/mol by ωB97M-V at 1 mol/L, from three waters round each.", "ωB97M-V": 60.0, "PBE0-D3(BJ)": 57.6, "r²SCAN-D4": 44.3, "LC-ωPBE-D3(BJ)": 105.4, "ωB97M-V in C-PCM": 54.4}, {"member": "Si(OH)₃–GeH₃", "note": "Oxidation in several steps. Its zero leaves out the coming together of F⁻ and H₂O₂ from a dilute bath, whose free energy is −6 kJ/mol by ωB97M-V at 1 mol/L, from three waters round each.", "ωB97M-V": 61.8, "PBE0-D3(BJ)": 59.1, "r²SCAN-D4": 41.4, "LC-ωPBE-D3(BJ)": 107.3, "ωB97M-V in C-PCM": 49.6}]}, {"quantity": "the path's highest free energy above the separate reactants at 25 °C, in kJ/mol", "methods_and_checks": ["Each cluster is a free molecule, whose name gives the bond that breaks after a dash, or as atoms 1 and 2 of its SMILES, and one step's rate isn't a film's etch rate. The functionals' values are def2-TZVPD single points by PySCF 2.15.1, in SMD water unless another continuum is named, on B3LYP-D4's structures, which a learned potential proposed, and with B3LYP-D4's vibrations. Any CCSD(T) is Psi4 1.11's DLPNO, with MP2's correction to the basis limit and ωB97M-V's solvation. The separate reactants are the cluster alone, and the etchant with its waters, each at 1 mol/L but for water, which is pure. Every method's barrier is along the path whose top is the lowest found by ωB97M-V, though it may start from a minimum beside that path, and every method's highest free energy is on that same path, which needn't be the lowest by the other methods. These calculations missed their check against measurements. ωB97M-V's barriers are 13 kJ/mol (17%) off on average for molecules in water, and order 49 of 53 clearly different pairs rightly, but its differences are about as far off as the measured ones are large. Against films' etch rates it's 27 kJ/mol (30%) off for Si, Ge and their compounds, and 44 (54%) too low for metals' oxides. It orders only 24 of 35 clear pairs of films rightly, and wrongly makes nitride faster than silica in dilute HF, and Ge slower than Si in H₂O₂.", "In our oxidations by peroxides, ωB97M-V is on average 14 kJ/mol (about 12% of the barrier) above CCSD(T) at 100 highest saddles whose O–O is over 1.7 Å, by up to 49, but on average level with it at 292 shorter ones. So a barrier with a long O–O is probably too high, and its choice between two mechanisms with unlike O–O lengths is unreliable.", "The products' complex is the lowest oxidised form that was found, which may lie further steps beyond the last saddle.", "The etchant's parts start together, and the cost of bringing them together from a dilute bath is left out."], "members": [{"member": "SiH₃–GeH₃", "ωB97M-V": 119.9, "PBE0-D3(BJ)": 105.8, "r²SCAN-D4": 76.8, "LC-ωPBE-D3(BJ)": 146.2, "ωB97M-V in C-PCM": 105.5}, {"member": "SiH₂(OH)–GeH₃", "ωB97M-V": 85.0, "PBE0-D3(BJ)": 66.9, "LC-ωPBE-D3(BJ)": 111.5, "ωB97M-V in C-PCM": 69.9}, {"member": "SiH(OH)₂–GeH₃", "ωB97M-V": 60.0, "PBE0-D3(BJ)": 57.6, "r²SCAN-D4": 44.3, "LC-ωPBE-D3(BJ)": 105.4, "ωB97M-V in C-PCM": 50.0}, {"member": "Si(OH)₃–GeH₃", "ωB97M-V": 61.8, "PBE0-D3(BJ)": 59.1, "r²SCAN-D4": 41.4, "LC-ωPBE-D3(BJ)": 107.3, "ωB97M-V in C-PCM": 49.6}]}]}